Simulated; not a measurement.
{"reaction": "MoO2Cl2 + GeH3 → MoO2Cl + GeH3Cl", "what": "Abstraction in the gas: GeH3 takes Cl from Mo.", "about": "One reaction of two uncharged molecules in the gas. The first is a precursor for atomic layer or chemical vapour deposition, a fragment of one or the product of its earlier exchanges, and the other a co-reactant, etchant, by-product or radical that it may meet. Such reactions run where doses overlap, and are only analogues of those on a surface. The reaction was listed by rule, so the same pair may react faster in another way, and its molecules may never have been made. Each is taken as a monomer, though some, such as BH3 and many of Al's, dimerise. Formulas show which atoms are joined, and no multiple bonds.", "method": {"program": "PySCF 2.15.1, in Gaussian basis sets with density fitting. Elements beyond Kr have scalar-relativistic core potentials, and lighter ones no relativity.", "search": "The learned potential OrbMol-v2 searched each molecule's shapes, conformers and spins. It sought the path from random guesses with the bonds half made, and by drawing the free molecules together, and followed each saddle down on both sides. Isomers of one complex are taken to interconvert freely.", "structures": "The lowest few forms of each molecule and the lowest path's saddles were relaxed in ωB97X-D3(BJ), in def2-TZVP with def2-SVP on C and H. So were that path's intermediates, and the reactants' complex and the deepest one where the potential binds them by over 34 kJ/mol, in one whole spin. That functional also gave the harmonic vibrations (by finite differences), the dipoles, the Mayer bond orders and the Hirshfeld charges, whose free atoms are spherical, spin-restricted Hartree–Fock ones.", "energies": "Single points on those structures in def2-TZVPD, with no counterpoise correction. ωB97M-V is the main method, and each molecule has the spin that is lowest in it. Open shells are unrestricted, and so is a singlet saddle, pair's complex or molecule with a partly filled d shell, where ωB97X-D3(BJ) finds that lower. Those states were tested for stability only in that functional, from which the others start. The d⁰ molecules of Cr, Ru and Os were tested too, unless a doubt says otherwise, but are taken as open shells only where all four functionals prefer that by 8 kJ/mol or more, since exact exchange favours it. Other singlet molecules are restricted and untested. r²SCAN has no exact exchange, and usually puts barriers too low. Spin–orbit coupling is left out, but for the levels of free O, OH and halogen atoms, which are from separate first-order PBE0 runs in our DFT code.", "CCSD(T)": "On restricted Hartree–Fock orbitals with a frozen core, in def2-TZVPP, plus MP2's change on going to def2-QZVPP. It isn't extrapolated to a complete basis. Transition metals' outer s and p shells, and the d shells of Ga to Br and In to I, are correlated in these valence bases with no counterpoise correction, which overbinds their saddles and complexes (by up to 26 kJ/mol, or 39%, in a few tests in MP2).", "thermal_terms": "Ideal gases at 1 bar, of rigid rotors with unscaled harmonic vibrations, each in one conformer. The entropy of modes under about 100 cm⁻¹ is damped by Grimme's formula. All the methods share these terms.", "rates": "Transition-state theory from the free reactants over each saddle, with Eckart's tunnelling. That is in series with their meeting, as hard spheres 5 Å across, and with the products' parting, by detailed balance with such a meeting (or for a single product, with its falling apart at kT/h). They're forward rates, in the limit of high pressure, with any complex in a steady state. An error of 10 kJ/mol changes one eightfold at 300 °C. The shared entropies' error can be tenfold too, and isn't in the spread."}, "known_errors": ["Against measurements on small molecules, ωB97M-V missed three of our five marks. Its reaction enthalpies are off by 7 kJ/mol on average (8%) in 27 cases with no transition metal, which passed, and by 20 (24%) in 14 with one, which missed. Its 16 rates of abstraction are off threefold on average, which passed. Its 12 other rates are off twentyfold, and their changes between like cases by 106%, which missed. The worst are its only two of transition metals: Ti(NMe2)4 with NH3 is ten million times too slow, for no known reason, and Fe(CO)4 with H2, which changes spin, 20,000 times too fast. Its 20 activation energies are off by 7 kJ/mol (42%), which missed. In that order CCSD(T), which lacks that Ti case, is off by 6%, 16%, elevenfold, eightfold and 21%. Four more cases have no calculated rate. Nearly all the rates are of silanes and germanes, and none is of Mo, W, Ru, Rh or Ir, nor of an exchange between centres, a silylation, an addition to an oxo or a transfer of O.", "In 47 random cases with a rate, most of them small, a separate search from other random starts gave one over ten times higher in 1 (2%), by 300,000 times, and over ten times lower in 2.", "DFT refines only the potential's lowest saddle for a stage, unless that fails. "], "molecules": {"MoO2Cl2": {"spin": "singlet", "reacting_bonds": ["Mo–Cl 2.24 Å, order 1.00"], "charges_e": ["Mo +0.89"], "dipole_D": 1.02, "symmetry_number": 2}, "GeH3": {"spin": "doublet", "dipole_D": 0.02, "symmetry_number": 3}, "MoO2Cl": {"spin": "doublet", "charges_e": ["Mo +0.86"], "dipole_D": 2.02, "symmetry_number": 1}, "GeH3Cl": {"spin": "singlet", "reacting_bonds": ["Ge–Cl 2.15 Å, order 1.01"], "charges_e": ["Ge +0.33"], "dipole_D": 2.04, "symmetry_number": 3}}, "reaction_enthalpy_at_298_K_kJ_mol": {"ωB97M-V": -8.3, "PW6B95-D3(BJ)": 0.7, "PBE0-D3(BJ)": 6.7, "r²SCAN-D4": 27.6, "CCSD(T)": 1.3, "range": "35.9 kJ/mol, 402% of their mean size", "signs": "differ"}, "of_which_zero_point_kJ_mol": 5.7, "reaction_entropy_at_298_K_J_mol_K": 17.7, "ωB97M-V_reaction_free_energy_at_1_bar_kJ_mol": {"100 °C": -14.9, "200 °C": -16.5, "300 °C": -18.0, "400 °C": -19.4}, "paths": [{"whole_spin": "doublet", "tries": 264, "path": "The lowest that one search found. A lower one may exist.", "another_search": "Those tries were in two searches, and the other's path is 1.8 powers of ten slower at 300 °C in ωB97M-V.", "stages": [{"saddle_between": "the reactants' complex and an intermediate with both the old and the new bonds, by descents in DFT", "imaginary_mode_cm-1": "102i", "enthalpy_over_the_free_reactants_at_298_K_kJ_mol": {"ωB97M-V": -14.6, "PW6B95-D3(BJ)": -21.4, "PBE0-D3(BJ)": -18.4, "r²SCAN-D4": -8.7, "CCSD(T)": -10.7, "range": "12.7 kJ/mol, 86% of their mean size", "signs": "agree"}, "of_which_zero_point_kJ_mol": 7.8, "entropy_at_298_K_J_mol_K": -154.1, "parting": ["Mo–Cl 2.40 Å, order 0.71"], "forming": ["Ge–Cl 2.51 Å, order 0.41"], "other_bonds_between_the_two": ["Mo–Ge 2.80 Å, order 0.45"], "charge_on_the_first_reactants_atoms_e": -0.24, "spin_on_them": 0.76, "structure_Å": "Mo 0.00 0.00 0.00; Cl -0.39 1.37 1.78; Cl -1.32 -1.70 1.07; O -0.65 0.66 -1.40; O 1.64 -0.32 -0.14; Ge -0.45 -2.51 -1.14; H 0.42 -1.89 -2.25; H 0.25 -3.68 -0.46; H -1.87 -2.77 -1.62"}], "lowest_complexes_found": [{"what": "an intermediate with both the old and the new bonds", "enthalpy_over_the_free_reactants_at_298_K_kJ_mol": {"ωB97M-V": -80.0, "PW6B95-D3(BJ)": -69.2, "PBE0-D3(BJ)": -63.4, "r²SCAN-D4": -35.8, "range": "44.2 kJ/mol, 71% of their mean size", "signs": "agree"}, "entropy_at_298_K_J_mol_K": -139.1, "parting": ["Mo–Cl 2.48 Å, order 0.47"], "forming": ["Ge–Cl 2.25 Å, order 0.73"], "charge_on_the_first_reactants_atoms_e": -0.29, "spin_on_them": 0.97}, {"what": "the reactants' complex", "enthalpy_over_the_free_reactants_at_298_K_kJ_mol": {"ωB97M-V": -17.6, "PW6B95-D3(BJ)": -27.1, "PBE0-D3(BJ)": -24.0, "r²SCAN-D4": -18.4, "range": "9.5 kJ/mol, 44% of their mean size", "signs": "agree"}, "entropy_at_298_K_J_mol_K": -142.7, "parting": ["Mo–Cl 2.31 Å, order 0.94"], "forming": ["Ge–Cl 3.00 Å, order 0.09"], "other_bonds_between_the_two": ["Mo–Ge 2.78 Å, order 0.48"], "charge_on_the_first_reactants_atoms_e": -0.21, "spin_on_them": 0.6}]}], "rates": {"°C": [100, 200, 300, 400], "log10_rate_constant_cm3_per_molecule_and_s": {"ωB97M-V": [-12.5, -12.8, -12.9, -13.0], "PW6B95-D3(BJ)": [-11.5, -12.0, -12.3, -12.5], "PBE0-D3(BJ)": [-11.9, -12.3, -12.6, -12.7], "r²SCAN-D4": [-13.4, -13.4, -13.5, -13.5], "CCSD(T)": [-13.0, -13.2, -13.3, -13.3], "range": [1.9, 1.4, 1.2, 1.0]}, "ωB97M-V_log10_chance_per_collision": [-2.9, -3.3, -3.5, -3.6], "ωB97M-V_limited_at_300_°C_by": "a saddle", "ωB97M-V_tunnelling_factor_at_the_highest_saddle": [1.0, 1.0, 1.0, 1.0]}, "doubts": ["Some of these results are doubtful; see the notes after them."], "notes_on_the_results": {"doubts": ["In DFT the doublet path stops at an intermediate, and the rest of the way wasn't followed, so a higher saddle may have been missed.", "Its highest saddle lies below the free reactants in electronic energy, where transition-state theory overstates the rate. No barrier was sought on the way into the complex before it."]}, "run_times": ["search over shapes, conformers and spins, with the learned potential OrbMol-v2, 4 runs (4 to 5 atoms): 11 to 24 s each on 4 vCPUs (AMD EPYC, Intel Xeon).", "ωB97X-D3(BJ) relaxations and vibrations, and single points in four functionals, in PySCF (5 atoms): 182 s on 8 vCPUs (Intel Xeon).", "ωB97X-D3(BJ) relaxations and vibrations, and single points in four functionals, in PySCF, 2 runs (4 to 5 atoms): 32 to 82 s each on 4 vCPUs (AMD EPYC).", "ωB97X-D3(BJ) relaxations and vibrations, and single points in four functionals, in PySCF (4 atoms): 399 s on 16 vCPUs (AMD EPYC).", "search for a reaction's path, with the learned potential OrbMol-v2, 2 runs (9 atoms): 140 to 359 s each on 16 vCPUs (AMD EPYC).", "ωB97X-D3(BJ) saddle search and vibrations, and single points in four functionals, in PySCF, 2 runs (9 atoms): 2,196 to 2,739 s each on 8 vCPUs (AMD EPYC).", "ωB97X-D3(BJ) relaxation of a complex, its vibrations, and single points in four functionals, in PySCF, 4 runs (9 atoms): 1,079 to 1,823 s each on 8 vCPUs (AMD EPYC).", "CCSD(T) in a triple-zeta basis, and MP2 in that and a quadruple-zeta one, in PySCF, 2 runs (9 atoms): 3,228 to 8,802 s each on 32 vCPUs (AMD EPYC, Intel Xeon).", "CCSD(T) in a triple-zeta basis, and MP2 in that and a quadruple-zeta one, in PySCF, 2 runs (4 to 5 atoms): 304 to 399 s each on 8 vCPUs (AMD EPYC, Intel Xeon).", "CCSD(T) in a triple-zeta basis, and MP2 in that and a quadruple-zeta one, in PySCF, 2 runs (4 to 5 atoms): 41 to 65 s each on 4 vCPUs (AMD EPYC)."]}